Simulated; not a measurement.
{"formula": "Bi3TiSbO9", "space_group": "P2_1", "property": "effective masses", "method": {"name": "r²SCAN without spin–orbit coupling or phonons, as the bare bands' conductivity masses, averaged over each edge's carriers at 300 K", "program": "The DFT code and BoltzTraP2 26.3.1"}, "notes": ["A carrier's mass is the harmonic mean over directions.", "The distance to the next band is the least at one k-point, among the states within 0.1 eV of the edge.", "Spin–orbit coupling on its heavy atoms can change the masses markedly.", "Coordinates of k are in the reciprocal axes of the conventional cell.", "The remaining notes are on the crystal's structure and ground state.", "With spin–orbit coupling a gap in r²SCAN is usually too narrow, so it needn't be nearer the real one than the gap without."], "caution": "Some of these results are doubtful; see the notes after them.", "structure": {"cell": {"a": 5.4, "b": 5.434, "c": 12.973, "beta": 101.4}, "sites": [["Bi", "2a", 0.0239, 0, 0.1008], ["Bi", "2a", 0.2469, 0.9896, 0.492], ["Bi", "2a", 0.4333, 0.008, 0.8992], ["Ti", "2a", 0.1602, 0.4402, 0.3179], ["Sb", "2a", 0.333, 0.4313, 0.6692], ["O", "2a", 0.0296, 0.2045, 0.632], ["O", "2a", 0.0315, 0.4368, 0.1838], ["O", "2a", 0.0887, 0.7047, 0.6287], ["O", "2a", 0.2401, 0.2324, 0.9987], ["O", "2a", 0.2579, 0.7311, 0.9997], ["O", "2a", 0.3252, 0.4037, 0.5105], ["O", "2a", 0.349, 0.4328, 0.8182], ["O", "2a", 0.3604, 0.1274, 0.333], ["O", "2a", 0.4618, 0.6231, 0.3266]], "relaxed_in": "r²SCAN", "starting_structure": "a guess, made by putting other elements into another crystal's structure, and relaxing or resizing it with learned potentials"}, "values": {"electron_mass_mₑ": 2.7, "electron_masses_by_direction_mₑ": {"along b": 1.8, "at 27° from [10−1]": 2.7, "at 18° from [101]": 6.0}, "electron_density_of_states_mass_mₑ": 3.7, "effective_density_of_conduction_states_at_300_K_per_cm3": 1.8e+20, "conduction_bottom_at": "near k = (0.01, 0.38, −0.47)", "distance_to_the_next_conduction_band_eV": 0.0, "hole_mass_mₑ": 5.0, "hole_masses_by_direction_mₑ": {"along a": 3.5, "along b": 3.9, "normal to the ab plane": 19}, "hole_density_of_states_mass_mₑ": 10, "effective_density_of_valence_states_at_300_K_per_cm3": 8e+20, "valence_top_at": "near k = (0.23, 0.3, −0.52)", "distance_to_the_next_valence_band_eV": 0.0}, "ground_state": {"method": "r²SCAN", "program": "dft", "energy_above_hull_meV_per_atom": 5, "magnetic_order": "none"}, "notes_on_the_results": {"notes": ["HSE06 puts the conduction bottom at zone-boundary point k = (0, 0, 0.5), so the electrons' masses may differ from these.", "HSE06 puts the valence top at zone-boundary point k = (0.5, 0.5, 0), so the holes' masses may differ from these.", "The remaining notes are on the crystal's structure and ground state.", "Without spin–orbit coupling, a wide gap in r²SCAN of an oxide of Bi is typically within about 10% of the measured edge of absorption."], "on_the_method": {"known_error": "We have no test on bands as narrow as its holes', whose masses depend strongly on the functional, and whose real carriers often hop as small polarons."}}, "run_times": {"this_property": ["r²SCAN single point with band energies, 6 runs (28 atoms, 30 k-points): from 28 s (bands at 45 k-points) to 1.9 min (bands at 320 k-points) on 16 vCPUs (AMD EPYC), summing to 8.9 min.", "r²SCAN single point with band energies (28 atoms, 30 k-points, bands at 2 k-points): 33 s on 4 vCPUs (AMD EPYC).", "BoltzTraP2, band interpolation and Boltzmann transport (28 atoms, 10 bands, 683 irreducible k-points): 25 s on 4 vCPUs (AMD EPYC).", "Together these used 2.4 vCPU-hours."]}}